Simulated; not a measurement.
{"material": "Pnma Ca₂GeO₄(100) on P2₁/c As₂Se₃(010)", "family": "junctions of semiconductors and insulators", "design": {"substrate": "As2Se3", "film": "Ca2GeO4", "fit": 1}, "method": "One abrupt interface between two stoichiometric slabs in vacuum, at 0 K, with the film strained to the substrate. Indices are on the axes of each space group's standard setting. Each crystal was relaxed beforehand in r²SCAN+rVV10 in VASP. The learned potential PET-MAD ranked its faces and endings, and with D3 chose the arrangement, and but for magnetic metals and some other magnets set the film's thinning and inner displacements and each slab's far face, which DFT holds as they are. r²SCAN+rVV10 in our DFT code (PAW, 480 eV, dipole correction) relaxed up to 6 Å on each side of the interface, and the same atoms of each slab alone, for up to three pairs of endings. The values are those of the pair with the highest work of separation less the cost of its two cuts, which is the potential's less what the bare slabs gain in DFT. Band edges are those of the unstrained bulk crystals in HSE06, plus any spin–orbit shift from r²SCAN in VASP, lined up by the atoms' potentials in each slab's middle, and followed to the interface along any field there.", "check_against_measurements": {"summary": "The valence offsets were compared with published measurements on 103 pairs, whatever face was measured, and the conduction offsets on 40, many of them derived from measured gaps. They were 0.91 and 0.93 eV off (root mean square). Half of the valence offsets were within 0.38 eV, but 19 missed by over 1 eV, and the worst by 3.9 eV. Sorted afterwards, those with a face that is said to be made neutral by a partly filled plane, or with a warning of a field, did no better than predicting no change, and those with a gap of over 6 eV were about 1.2 eV off. The work and the dipole are unchecked. About a fifth of the library was added after this comparison: most of its magnets, ordered alloys and semimetals, every crystal of over 24 atoms, and those with Pr, Nd or a noble gas.", "properties": {"valence offset": {"bar": "missed, with a mean error in a change of 0.92 eV, against a bar of 0.35 and 1.76 for predicting no change", "least_change_taken_as_resolved": "0.95 eV"}, "conduction offset": {"bar": "missed, with a mean error in a change of 0.70 eV, against a bar of 0.35 and 1.42 for predicting no change", "least_change_taken_as_resolved": "0.95 eV"}}}, "warnings": ["Only those faces of Ca₂GeO₄ that have small cells were tried, so it may have one of lower energy.", "Nothing tests how far the two crystals would react in time, or whether this interface could be grown. Other faces, endings or oxygen contents can give very different values."], "substrate": {"formula": "As2Se3", "space_group": "P2_1/c", "lattice_lengths_A": [4.306, 9.982, 12.828], "face": "(010)", "cells_in_the_ending": 1, "outer_planes_before_relaxing": "Se₂, As₂Se at 1.0 Å, As₂Se at 2.2 Å, Se₂ at 3.0 Å", "on_the_relaxed_bare_face": "each element's outermost atom lies at a depth of 0.0 Å for Se and 0.8 Å for As", "hse06_gap_eV": 1.96, "r2scan_rvv10_gap_without_spin_orbit_coupling_eV": 1.47, "spin_orbit_coupling_included": true, "bare_ionisation_energy_eV": 5.66, "bare_electron_affinity_eV": 3.69}, "film": {"formula": "Ca2GeO4", "space_group": "Pnma", "lattice_lengths_A": [11.354, 6.769, 5.237], "face": "(100)", "cells_in_the_ending": 1, "outer_planes_before_relaxing": "Ca, O₂ at 0.6 Å, GeO at 1.4 Å, O at 2.0 Å", "on_the_relaxed_bare_face": "each element's outermost atom lies at a depth of 0.0 Å for Ca, 0.3 Å for O and 1.0 Å for Ge", "note": "The lattice lengths are the unstrained crystal's, and the bare levels the strained film's.", "hse06_gap_eV": 5.45, "r2scan_rvv10_gap_without_spin_orbit_coupling_eV": 4.23, "spin_orbit_coupling_included": true, "bare_ionisation_energy_eV": 5.69, "bare_electron_affinity_eV": 0.24}, "fit": "3 cells of Ca₂GeO₄(100) on 2 of As₂Se₃(010), with [011] along [100], in 104.4 Å² and 268 atoms; the film is strained by +3.3% and −5.0% in the plane and +1.2% along its normal", "values": {"valence_offset_eV": -0.81, "conduction_offset_eV": 2.68, "work_of_separation_J_per_m2": 0.41, "shortest_distance_across_A": 2.68, "interface_dipole_eV": -0.77, "alignment": "straddling (type I), with the lower conduction edge in As₂Se₃ and the higher valence edge in As₂Se₃"}, "standard_errors": {}, "definitions": {"valence_offset_eV": "The film's valence edge less the substrate's.", "conduction_offset_eV": "The film's conduction edge less the substrate's.", "work_of_separation_J_per_m2": "The energy to part the interface into two relaxed slabs, with the film still strained.", "shortest_distance_across_A": "The shortest distance between an atom of the substrate and one of the film.", "interface_dipole_eV": "How far joining raises the film's levels against the substrate's, from where a common vacuum level puts them."}, "search": ["the learned potential PET-MAD, with D3's dispersion, relaxed 32 placings, and has a work of separation of 0.49 J/m² for this one", "As₂Se₃ ends, before relaxing and in one cell of its face, in Se₂, As₂Se at 1.0 Å, As₂Se at 2.2 Å, Se₂ at 3.0 Å", "Ca₂GeO₄ ends, before relaxing and in one cell of its face, in Ca, O₂ at 0.6 Å, GeO at 1.4 Å, O at 2.0 Å"], "other_endings": [], "bonding": "shortest distance across 2.68 Å (O–Se, the film's atom first); contacts within 1.17 times their covalent radii and 0.7 Å of both atoms' shortest: Ca–Se 4.8 per nm² at 3.02–3.42 Å, Ca–As 1.0 per nm² at 3.09 Å", "structure": {"cell_A": [[8.613, 0.0, 0.0], [-0.109, 12.122, 0.0], [0.0, 0.0, 60.48]], "symbols": "Se Se As As Se Se As As Se Se Se Se As As Se Se As As Se Se Se Se As As Se Se As As Se Se Se Se As As Se Se As As Se Se Se Se As As Se Se As As Se Se Se Se As As Se Se As As Se Se Se Se As As Se Se As As Se Se Se Se As As Se Se As As Se Se Se Se As As Se Se As As Se Se Se Se As As Se Se As As Se Se Ca O O Ge O O Ca Ca O O Ge O O Ca Ca O O Ge O O Ca Ca O O Ge O O Ca Ca O O Ge O O Ca Ca O O Ge O O Ca Ca O O Ge O O Ca Ca O O Ge O O Ca Ca O O Ge O O Ca Ca O O Ge O O Ca Ca O O Ge O O Ca Ca O O Ge O O Ca Ca O O Ge O O Ca Ca O O Ge O O Ca Ca O O Ge O O Ca Ca O O Ge O O Ca Ca O O Ge O O Ca Ca O O Ge O O Ca Ca O O Ge O O Ca Ca O O Ge O O Ca Ca O O Ge O O Ca Ca O O Ge O O Ca Ca O O Ge O O Ca Ca O O Ge O O Ca", "substrate_atoms": 100, "positions_from_the_learned_potential_A": [[2.31, 10.37, 6.89], [2.38, 4.96, 7.04], [3.85, 12.05, 7.74], [3.94, 3.3, 7.88], [0.33, 7.64, 7.93], [2.53, 1.57, 8.87], [1.75, 9.35, 8.97], [1.75, 6.02, 9.09], [0.17, 11.0, 9.79], [0.22, 4.33, 9.97], [4.12, 7.92, 11.87], [4.18, 1.18, 12.15], [2.62, 6.2, 12.72], [2.61, 2.86, 12.94], [1.81, 10.65, 12.98], [4.01, 4.59, 13.94], [0.4, 8.92, 13.99], [0.52, 0.13, 14.21], [1.97, 7.25, 14.77], [2.02, 1.86, 15.05], [2.17, 10.26, 16.86], [2.23, 4.88, 17.15], [3.68, 11.99, 17.71], [3.8, 3.2, 17.93], [0.18, 7.53, 17.97], [2.39, 1.47, 18.93], [1.59, 9.26, 18.98], [1.58, 5.93, 19.2], [0.02, 10.94, 19.76], [0.07, 4.2, 20.05], [4.12, 7.92, 21.85], [4.18, 1.18, 22.14], [2.62, 6.2, 22.7], [2.61, 2.86, 22.92], [1.81, 10.65, 22.96], [4.01, 4.59, 23.92], [0.4, 8.92, 23.97], [0.52, 0.13, 24.19], [1.97, 7.25, 24.75], [2.02, 1.86, 25.04], [2.59, 10.27, 26.97], [2.55, 5.0, 27.12], [4.07, 12.02, 27.84], [4.08, 3.25, 27.84], [0.41, 7.67, 28.26], [2.7, 1.55, 28.88], [1.94, 9.41, 29.11], [1.77, 5.87, 29.19], [0.47, 11.26, 29.73], [0.29, 4.1, 29.89], [6.62, 10.37, 6.89], [6.69, 4.96, 7.04], [8.16, 12.05, 7.74], [8.25, 3.3, 7.88], [4.64, 7.64, 7.93], [6.84, 1.57, 8.87], [6.05, 9.35, 8.97], [6.05, 6.02, 9.09], [4.48, 11.0, 9.79], [4.52, 4.33, 9.97], [8.43, 7.92, 11.87], [8.48, 1.18, 12.15], [6.92, 6.2, 12.72], [6.91, 2.86, 12.94], [6.11, 10.65, 12.98], [8.32, 4.59, 13.94], [4.71, 8.92, 13.99], [4.82, 0.13, 14.21], [6.28, 7.25, 14.77], [6.33, 1.86, 15.05], [6.48, 10.26, 16.86], [6.53, 4.88, 17.15], [7.99, 11.99, 17.71], [8.1, 3.2, 17.93], [4.49, 7.53, 17.97], [6.7, 1.47, 18.93], [5.9, 9.26, 18.98], [5.89, 5.93, 19.2], [4.33, 10.94, 19.76], [4.38, 4.2, 20.05], [8.43, 7.92, 21.85], [8.48, 1.18, 22.14], [6.92, 6.2, 22.7], [6.91, 2.86, 22.92], [6.11, 10.65, 22.96], [8.32, 4.59, 23.92], [4.71, 8.92, 23.97], [4.82, 0.13, 24.19], [6.28, 7.25, 24.75], [6.33, 1.86, 25.04], [6.7, 10.16, 27.05], [6.8, 5.03, 27.19], [8.22, 11.95, 27.59], [8.35, 3.27, 27.71], [4.8, 7.55, 28.42], [6.96, 1.5, 28.74], [6.2, 9.33, 29.28], [6.3, 5.85, 29.4], [4.6, 11.02, 29.98], [4.78, 4.04, 30.02], [7.15, 5.4, 53.59], [8.31, 7.2, 53.25], [2.16, 8.96, 53.25], [1.29, 7.57, 52.57], [2.29, 6.19, 52.36], [7.93, 4.33, 51.92], [7.25, 2.19, 51.4], [1.58, 4.28, 51.4], [0.88, 8.14, 50.91], [6.49, 6.34, 50.41], [7.5, 4.94, 50.28], [0.45, 5.18, 49.51], [6.76, 3.55, 49.51], [1.56, 7.2, 48.94], [5.88, 7.18, 48.23], [8.16, 7.56, 47.6], [1.85, 9.22, 47.6], [0.29, 8.96, 46.82], [2.2, 6.33, 46.78], [8.13, 4.05, 46.24], [5.87, 4.2, 45.71], [0.11, 6.22, 45.71], [0.7, 8.4, 45.18], [6.63, 6.12, 44.64], [8.53, 3.48, 44.6], [0.66, 4.89, 43.82], [6.97, 3.23, 43.81], [2.95, 5.26, 43.18], [7.26, 5.26, 42.49], [8.37, 7.27, 41.86], [2.06, 8.93, 41.86], [1.32, 7.53, 41.08], [2.32, 6.12, 41.03], [7.91, 4.36, 40.49], [7.32, 2.18, 39.97], [1.56, 4.21, 39.96], [0.92, 8.09, 39.43], [6.5, 6.33, 38.9], [7.5, 4.92, 38.85], [0.45, 5.18, 38.07], [6.76, 3.52, 38.07], [1.57, 7.18, 37.44], [5.87, 7.19, 36.72], [8.16, 7.59, 36.19], [1.84, 9.22, 36.17], [0.28, 8.98, 35.4], [2.17, 6.34, 35.31], [8.07, 4.11, 34.81], [5.87, 4.26, 34.25], [0.03, 6.23, 34.29], [0.69, 8.37, 33.77], [6.6, 6.18, 33.29], [8.51, 3.51, 33.17], [0.77, 4.91, 32.5], [6.93, 3.13, 32.47], [2.88, 5.38, 32.03], [4.24, 9.44, 53.59], [5.4, 11.24, 53.25], [7.97, 0.88, 53.25], [6.99, 11.61, 52.57], [8.0, 10.24, 52.36], [5.03, 8.38, 51.92], [4.34, 6.23, 51.4], [7.29, 8.32, 51.4], [6.69, 0.06, 50.91], [3.58, 10.38, 50.41], [4.59, 8.98, 50.28], [6.15, 9.22, 49.51], [3.85, 7.59, 49.51], [7.27, 11.24, 48.94], [2.97, 11.22, 48.23], [5.26, 11.6, 47.6], [7.67, 1.13, 47.6], [6.11, 0.88, 46.82], [7.9, 10.37, 46.78], [5.23, 8.09, 46.24], [2.96, 8.25, 45.71], [5.82, 10.26, 45.71], [6.51, 0.32, 45.18], [3.72, 10.16, 44.64], [5.63, 7.52, 44.6], [6.37, 8.93, 43.82], [4.06, 7.27, 43.81], [0.04, 9.3, 43.18], [4.35, 9.3, 42.49], [5.46, 11.32, 41.86], [7.88, 0.85, 41.86], [7.03, 11.57, 41.08], [8.03, 10.16, 41.03], [5.0, 8.4, 40.49], [4.41, 6.22, 39.97], [7.27, 8.25, 39.96], [6.73, 0.01, 39.43], [3.59, 10.37, 38.9], [4.6, 8.96, 38.85], [6.16, 9.22, 38.07], [3.86, 7.56, 38.07], [7.28, 11.22, 37.44], [2.98, 11.23, 36.72], [5.26, 11.63, 36.15], [7.66, 1.12, 36.15], [6.1, 0.9, 35.36], [7.88, 10.37, 35.29], [5.19, 8.14, 34.77], [2.97, 8.3, 34.26], [5.75, 10.28, 34.25], [6.52, 0.32, 33.72], [3.71, 10.21, 33.35], [5.58, 7.55, 33.11], [6.42, 8.94, 32.4], [3.99, 7.19, 32.44], [8.52, 9.38, 32.03], [1.44, 1.36, 53.59], [2.61, 3.16, 53.25], [5.06, 4.92, 53.25], [4.19, 3.53, 52.57], [5.2, 2.15, 52.36], [2.23, 0.29, 51.92], [1.43, 10.27, 51.4], [4.49, 0.24, 51.4], [3.78, 4.1, 50.91], [0.78, 2.3, 50.41], [1.79, 0.9, 50.28], [3.35, 1.14, 49.51], [0.94, 11.63, 49.51], [4.47, 3.16, 48.94], [0.17, 3.14, 48.23], [2.46, 3.52, 47.6], [4.76, 5.18, 47.6], [3.2, 4.92, 46.82], [5.1, 2.29, 46.78], [2.43, 0.01, 46.24], [0.16, 0.16, 45.71], [3.02, 2.18, 45.71], [3.6, 4.36, 45.18], [0.93, 2.08, 44.64], [2.72, 11.56, 44.6], [3.57, 0.85, 43.82], [1.16, 11.31, 43.81], [5.86, 1.22, 43.18], [1.55, 1.22, 42.49], [2.67, 3.23, 41.86], [4.97, 4.89, 41.86], [4.23, 3.48, 41.08], [5.23, 2.08, 41.03], [2.2, 0.32, 40.49], [1.51, 10.27, 39.97], [4.47, 0.16, 39.96], [3.83, 4.05, 39.43], [0.8, 2.29, 38.9], [1.8, 0.88, 38.85], [3.36, 1.14, 38.07], [0.95, 11.6, 38.07], [4.48, 3.14, 37.44], [0.17, 3.13, 36.72], [2.46, 3.54, 36.19], [4.75, 5.18, 36.18], [3.19, 4.94, 35.41], [5.09, 2.3, 35.31], [2.38, 0.06, 34.79], [0.17, 0.21, 34.25], [2.98, 2.19, 34.27], [3.62, 4.35, 33.78], [0.91, 2.14, 33.38], [2.71, 11.6, 33.14], [3.69, 0.85, 32.47], [1.13, 11.16, 32.48], [5.77, 1.34, 31.9]], "relaxed_positions_A": [[2.31, 10.37, 6.89], [2.38, 4.96, 7.04], [3.85, 12.05, 7.74], [3.94, 3.3, 7.88], [0.33, 7.64, 7.93], [2.53, 1.57, 8.87], [1.75, 9.35, 8.97], [1.75, 6.02, 9.09], [0.17, 11.0, 9.79], [0.22, 4.33, 9.97], [4.12, 7.92, 11.87], [4.18, 1.18, 12.15], [2.62, 6.2, 12.72], [2.61, 2.86, 12.94], [1.81, 10.65, 12.98], [4.01, 4.59, 13.94], [0.4, 8.92, 13.99], [0.52, 0.13, 14.21], [1.97, 7.25, 14.77], [2.02, 1.86, 15.05], [2.17, 10.26, 16.86], [2.23, 4.88, 17.15], [3.68, 11.99, 17.71], [3.8, 3.2, 17.93], [0.18, 7.53, 17.97], [2.39, 1.47, 18.93], [1.59, 9.26, 18.98], [1.58, 5.93, 19.2], [0.02, 10.94, 19.76], [0.07, 4.2, 20.05], [4.12, 7.92, 21.85], [4.18, 1.18, 22.14], [2.62, 6.2, 22.7], [2.61, 2.86, 22.92], [1.81, 10.65, 22.96], [4.01, 4.59, 23.92], [0.4, 8.92, 23.97], [0.52, 0.13, 24.19], [1.97, 7.25, 24.75], [2.02, 1.86, 25.04], [2.57, 10.22, 27.03], [2.5, 4.98, 27.17], [4.04, 11.99, 27.88], [4.05, 3.25, 27.86], [0.38, 7.65, 28.23], [2.66, 1.54, 28.89], [1.89, 9.39, 29.16], [1.7, 5.86, 29.23], [0.44, 11.28, 29.76], [0.23, 4.08, 29.93], [6.62, 10.37, 6.89], [6.69, 4.96, 7.04], [8.16, 12.05, 7.74], [8.25, 3.3, 7.88], [4.64, 7.64, 7.93], [6.84, 1.57, 8.87], [6.05, 9.35, 8.97], [6.05, 6.02, 9.09], [4.48, 11.0, 9.79], [4.52, 4.33, 9.97], [8.43, 7.92, 11.87], [8.48, 1.18, 12.15], [6.92, 6.2, 12.72], [6.91, 2.86, 12.94], [6.11, 10.65, 12.98], [8.32, 4.59, 13.94], [4.71, 8.92, 13.99], [4.82, 0.13, 14.21], [6.28, 7.25, 14.77], [6.33, 1.86, 15.05], [6.48, 10.26, 16.86], [6.53, 4.88, 17.15], [7.99, 11.99, 17.71], [8.1, 3.2, 17.93], [4.49, 7.53, 17.97], [6.7, 1.47, 18.93], [5.9, 9.26, 18.98], [5.89, 5.93, 19.2], [4.33, 10.94, 19.76], [4.38, 4.2, 20.05], [8.43, 7.92, 21.85], [8.48, 1.18, 22.14], [6.92, 6.2, 22.7], [6.91, 2.86, 22.92], [6.11, 10.65, 22.96], [8.32, 4.59, 23.92], [4.71, 8.92, 23.97], [4.82, 0.13, 24.19], [6.28, 7.25, 24.75], [6.33, 1.86, 25.04], [6.65, 10.13, 27.08], [6.76, 5.03, 27.23], [8.18, 11.92, 27.6], [8.32, 3.26, 27.72], [4.79, 7.53, 28.42], [6.94, 1.49, 28.75], [6.15, 9.31, 29.34], [6.28, 5.84, 29.46], [4.54, 11.0, 30.04], [4.76, 4.02, 30.04], [7.16, 5.39, 53.57], [8.32, 7.18, 53.23], [2.16, 8.94, 53.22], [1.29, 7.56, 52.55], [2.3, 6.18, 52.33], [7.94, 4.32, 51.89], [7.25, 2.18, 51.37], [1.59, 4.26, 51.38], [0.88, 8.13, 50.88], [6.49, 6.32, 50.38], [7.5, 4.93, 50.25], [0.45, 5.16, 49.48], [6.77, 3.53, 49.48], [1.57, 7.18, 48.91], [5.88, 7.17, 48.21], [8.17, 7.54, 47.57], [1.86, 9.2, 47.57], [0.3, 8.95, 46.8], [2.2, 6.32, 46.75], [8.14, 4.03, 46.21], [5.87, 4.19, 45.68], [0.12, 6.21, 45.68], [0.7, 8.39, 45.15], [6.64, 6.1, 44.61], [8.54, 3.47, 44.57], [0.67, 4.88, 43.79], [6.98, 3.22, 43.79], [2.96, 5.25, 43.16], [7.26, 5.25, 42.46], [8.38, 7.26, 41.83], [2.07, 8.92, 41.83], [1.33, 7.51, 41.05], [2.33, 6.1, 41.01], [7.91, 4.35, 40.47], [7.33, 2.17, 39.94], [1.57, 4.19, 39.94], [0.92, 8.07, 39.41], [6.51, 6.32, 38.87], [7.51, 4.91, 38.82], [0.46, 5.16, 38.04], [6.77, 3.5, 38.05], [1.58, 7.17, 37.41], [5.88, 7.18, 36.72], [8.16, 7.58, 36.14], [1.86, 9.2, 36.12], [0.29, 8.96, 35.36], [2.18, 6.32, 35.24], [8.09, 4.08, 34.77], [5.88, 4.25, 34.23], [0.03, 6.21, 34.27], [0.71, 8.34, 33.73], [6.62, 6.16, 33.21], [8.51, 3.49, 33.14], [0.75, 4.89, 32.43], [6.94, 3.13, 32.42], [2.87, 5.37, 32.05], [4.25, 9.43, 53.57], [5.41, 11.23, 53.23], [7.98, 0.86, 53.22], [7.0, 11.6, 52.55], [8.0, 10.22, 52.33], [5.03, 8.36, 51.89], [4.35, 6.22, 51.37], [7.29, 8.3, 51.38], [6.7, 0.04, 50.88], [3.59, 10.36, 50.38], [4.6, 8.97, 50.25], [6.16, 9.2, 49.48], [3.86, 7.57, 49.48], [7.28, 11.22, 48.91], [2.98, 11.21, 48.21], [5.26, 11.58, 47.57], [7.68, 1.12, 47.57], [6.11, 0.87, 46.8], [7.91, 10.36, 46.75], [5.23, 8.07, 46.21], [2.97, 8.23, 45.68], [5.82, 10.25, 45.68], [6.52, 0.31, 45.15], [3.73, 10.14, 44.61], [5.63, 7.51, 44.57], [6.37, 8.92, 43.79], [4.07, 7.26, 43.79], [0.05, 9.29, 43.16], [4.36, 9.29, 42.46], [5.47, 11.3, 41.83], [7.88, 0.84, 41.83], [7.03, 11.55, 41.05], [8.04, 10.14, 41.01], [5.0, 8.39, 40.47], [4.42, 6.21, 39.94], [7.27, 8.23, 39.94], [6.74, -0.01, 39.41], [3.6, 10.36, 38.87], [4.6, 8.95, 38.82], [6.17, 9.2, 38.04], [3.86, 7.54, 38.05], [7.28, 11.21, 37.41], [2.98, 11.22, 36.71], [5.26, 11.61, 36.1], [7.68, 1.11, 36.1], [6.11, 0.89, 35.32], [7.89, 10.35, 35.22], [5.22, 8.11, 34.72], [2.98, 8.28, 34.24], [5.76, 10.26, 34.22], [6.54, 0.29, 33.67], [3.73, 10.18, 33.27], [5.59, 7.54, 33.06], [6.41, 8.92, 32.31], [4.01, 7.18, 32.38], [8.53, 9.34, 32.02], [1.45, 1.35, 53.57], [2.61, 3.14, 53.23], [5.07, 4.9, 53.22], [4.2, 3.52, 52.55], [5.21, 2.14, 52.33], [2.23, 0.28, 51.89], [1.44, 10.26, 51.37], [4.49, 0.22, 51.38], [3.79, 4.09, 50.88], [0.79, 2.28, 50.38], [1.8, 0.89, 50.25], [3.36, 1.12, 49.48], [0.95, 11.61, 49.48], [4.48, 3.14, 48.91], [0.18, 3.13, 48.21], [2.46, 3.5, 47.57], [4.77, 5.16, 47.57], [3.2, 4.91, 46.8], [5.11, 2.28, 46.75], [2.44, -0.01, 46.21], [0.17, 0.15, 45.68], [3.02, 2.17, 45.68], [3.61, 4.35, 45.15], [0.93, 2.06, 44.61], [2.73, 11.55, 44.57], [3.58, 0.83, 43.79], [1.16, 11.3, 43.79], [5.86, 1.21, 43.16], [1.56, 1.21, 42.46], [2.67, 3.22, 41.83], [4.97, 4.88, 41.83], [4.23, 3.47, 41.05], [5.24, 2.06, 41.01], [2.21, 0.31, 40.47], [1.51, 10.25, 39.94], [4.47, 0.15, 39.94], [3.83, 4.03, 39.41], [0.8, 2.28, 38.87], [1.8, 0.87, 38.82], [3.37, 1.12, 38.04], [0.96, 11.59, 38.05], [4.48, 3.13, 37.41], [0.17, 3.12, 36.72], [2.46, 3.52, 36.15], [4.76, 5.17, 36.13], [3.19, 4.92, 35.37], [5.1, 2.29, 35.25], [2.39, 0.01, 34.74], [0.19, 0.2, 34.21], [2.98, 2.15, 34.25], [3.63, 4.31, 33.74], [0.93, 2.12, 33.31], [2.73, 11.57, 33.09], [3.69, 0.83, 32.41], [1.15, 11.14, 32.4], [5.78, 1.33, 31.9]], "largest_force_eV_per_A": 0.042}, "run_times": ["structure search with the learned potential PET-MAD and D3 (268 atoms): 755 s on 16 vCPUs (AMD EPYC).", "r²SCAN+rVV10 potentials and edges of a bulk crystal in our DFT code, 2 runs (20 to 28 atoms): 7 to 8 s each on 16 vCPUs (AMD EPYC).", "HSE06 band edges of a bulk crystal in our DFT code (20 atoms): 35 s on 16 vCPUs (AMD EPYC).", "HSE06 band edges of a bulk crystal in our DFT code (28 atoms): 22 s on 60 vCPUs (AMD EPYC).", "r²SCAN+rVV10 relaxation of a slab in our DFT code, 3 runs (100 to 268 atoms): 160 to 3,001 s each on 16 vCPUs (AMD EPYC, Intel Xeon).", "r²SCAN+rVV10 single point of a slab in our DFT code (268 atoms): 1,421 s on 60 vCPUs (Intel Xeon).", "r²SCAN+rVV10 single point of a slab in our DFT code, 2 runs (100 to 168 atoms): 109 to 271 s each on 16 vCPUs (AMD EPYC, Intel Xeon)."]}